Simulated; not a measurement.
{"series": "Adsorption of H2O on the hydroxylated (100) faces of Si and Ge, beyond DFT", "what_changes": "the share of Ge", "about": "These values are gathered from the members' own records, and the series may have further members that aren't given here. A pair of members is compared in the methods that have both. The methods disagree on it if two put it in opposite orders, each by more than any stated margin, and it's otherwise too close to tell if one is within that margin. Signs are counted likewise. A percentage is null where the mean size is within the margin. Agreement between methods doesn't show that they're right.", "quantities": [{"quantity": "adsorption energy, in eV", "methods_and_checks": ["Plane-wave PAW DFT, with one adsorbate in a periodic slab's cell. A learned potential proposed the poses, r²SCAN+rVV10 relaxed the best, and the other functionals took its lowest structure, which they relaxed again on metals and left as it was elsewhere, so another form may be lower in them. Each value is for the lowest structure found in which the adsorbate stays whole, counted from the clean slab and the free adsorbate, and is negative for binding. A member that reacted in every start, or in effect in its lowest structure, is missing. Reactions weren't searched for and no barrier was calculated, so a member with no remark on a lower product may be only metastable too. Members can also differ in their cell, as each one's coverage shows, and unlike surfaces in their slab's thickness and in how fully they're ended. The methods beyond DFT are single points on r²SCAN+rVV10's structures. The RPA takes the whole slab and PBEsol's orbitals, and rSE adds renormalised single excitations. A CCSD(T)-corrected value is RPA+rSE's on the slab, or failing that r²SCAN+rVV10's, plus CCSD(T)'s difference from it on a capped cluster."], "members": [{"member": "Si(100)-(2×1), with one OH and one H on each dimer, and every OH on the same side of the row", "note": "0.8 per nm²; hydrogen-bonded; counted from a metastable form of the clean slab; in r²SCAN+rVV10 its class is unchecked against measurements; in CCSD(T) its class is unchecked against measurements", "CCSD(T)-corrected": -0.62, "RPA+rSE": -0.68, "RPA": -0.53, "r²SCAN+rVV10": -0.7, "rev-vdW-DF2": -0.66, "RPBE-D3": -0.58, "HSE06-D3": -0.66, "ωB97M-V": -0.63}, {"member": "Si₀.₅Ge₀.₅(100), with OH on each dimer's Si and H on its Ge, on alternate sides of the row", "note": "0.8 per nm²; hydrogen-bonded; in r²SCAN+rVV10 its class is unchecked against measurements; in RPA+rSE its class is unchecked against measurements", "RPA+rSE": -0.67, "RPA": -0.54, "r²SCAN+rVV10": -0.68, "rev-vdW-DF2": -0.64, "RPBE-D3": -0.55, "HSE06-D3": -0.65, "ωB97M-V": -0.63}, {"member": "Ge(100)-(2×1), with one OH and one H on each dimer, and every OH on the same side of the row", "note": "0.8 per nm²; hydrogen-bonded; in r²SCAN+rVV10 its class is unchecked against measurements; in RPA+rSE its class is unchecked against measurements", "RPA+rSE": -0.69, "RPA": -0.57, "r²SCAN+rVV10": -0.71, "rev-vdW-DF2": -0.66, "RPBE-D3": -0.58, "HSE06-D3": -0.66, "ωB97M-V": -0.67}], "agreement": {"margin": 0.05, "all methods": {"on_each_member's_sign": {"agree": 3, "disagree": 0}, "on_each_pair's_order": {"agree": 0, "disagree": 0, "too_close_to_tell": 3}}, "RPA against RPA+rSE": {"on_each_member's_sign": {"agree": 3, "disagree": 0}, "on_each_pair's_order": {"agree": 0, "disagree": 0, "too_close_to_tell": 3}, "mean_difference": 0.133, "mean_absolute_difference_as_percent_of_the_mean_size": 19.6, "mean_absolute_difference_in_changes_between_members_as_percent_of_their_mean_size": null}, "r²SCAN+rVV10 against RPA+rSE": {"on_each_member's_sign": {"agree": 3, "disagree": 0}, "on_each_pair's_order": {"agree": 0, "disagree": 0, "too_close_to_tell": 3}, "mean_difference": -0.0167, "mean_absolute_difference_as_percent_of_the_mean_size": 2.5, "mean_absolute_difference_in_changes_between_members_as_percent_of_their_mean_size": null}, "rev-vdW-DF2 against RPA+rSE": {"on_each_member's_sign": {"agree": 3, "disagree": 0}, "on_each_pair's_order": {"agree": 0, "disagree": 0, "too_close_to_tell": 3}, "mean_difference": 0.0267, "mean_absolute_difference_as_percent_of_the_mean_size": 3.9, "mean_absolute_difference_in_changes_between_members_as_percent_of_their_mean_size": null}, "RPBE-D3 against RPA+rSE": {"on_each_member's_sign": {"agree": 3, "disagree": 0}, "on_each_pair's_order": {"agree": 0, "disagree": 0, "too_close_to_tell": 3}, "mean_difference": 0.11, "mean_absolute_difference_as_percent_of_the_mean_size": 16.2, "mean_absolute_difference_in_changes_between_members_as_percent_of_their_mean_size": null}, "HSE06-D3 against RPA+rSE": {"on_each_member's_sign": {"agree": 3, "disagree": 0}, "on_each_pair's_order": {"agree": 0, "disagree": 0, "too_close_to_tell": 3}, "mean_difference": 0.0233, "mean_absolute_difference_as_percent_of_the_mean_size": 3.4, "mean_absolute_difference_in_changes_between_members_as_percent_of_their_mean_size": null}, "ωB97M-V against RPA+rSE": {"on_each_member's_sign": {"agree": 3, "disagree": 0}, "on_each_pair's_order": {"agree": 0, "disagree": 0, "too_close_to_tell": 3}, "mean_difference": 0.0367, "mean_absolute_difference_as_percent_of_the_mean_size": 5.4, "mean_absolute_difference_in_changes_between_members_as_percent_of_their_mean_size": null}}}]}